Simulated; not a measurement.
{"series": "Ordered monolayers: R = 1H,1H,2H,2H-perfluorodecyl; bare TiC(100); 2.68 molecules per nm²", "what_changes": "the head", "about": "These values are gathered from the members' own records, and the series may have further members that aren't given here. A pair of members is compared in the methods that have both. The methods disagree on it if two put it in opposite orders, each by more than any stated margin, and it's otherwise too close to tell if one is within that margin. Signs are counted likewise. A percentage is null where the mean size is within the margin. Agreement between methods doesn't show that they're right.", "quantities": [{"quantity": "the energy of the equation, per molecule, in eV", "methods_and_checks": ["Plane-wave PAW DFT in VASP 6.6.1, at 0 K with no vibrations. rev-vdW-DF2 relaxed the structures, and r²SCAN+rVV10, optB88-vdW and BEEF-vdW are single points on those. This slab is thin: with four more planes, two layers' changes of work function moved by 0.10 and 0.06 eV (5 and 19%), and the energy moved by at most 0.05 eV (4%). These calculations missed our marks against measured monolayers, as their changes of work function are off by 69 to 87%, mostly too negative, and their energies are unchecked. A second, harder search of 55 random layers found a packing over 0.1 eV lower for 3 of them, by up to 0.3 eV (16%). It moved their changes of work function, which depend strongly on the packing, by about 0.14 eV (12%) on average, and by up to 1.6 eV."], "members": [{"member": "R–COOH → RCOO* + ½ H₂", "rev-vdW-DF2": -1.59, "r²SCAN+rVV10": -1.77, "optB88-vdW": -2.17, "BEEF-vdW": -1.64}, {"member": "R–NH₂ → RNH₂*", "rev-vdW-DF2": -1.62, "r²SCAN+rVV10": -1.82, "optB88-vdW": -2.11, "BEEF-vdW": -1.57}, {"member": "R–PO(OH)₂ → RPO₃H* + ½ H₂", "rev-vdW-DF2": -2.08, "r²SCAN+rVV10": -2.34, "optB88-vdW": -2.74, "BEEF-vdW": -2.01}, {"member": "R–SH → RS* + ½ H₂", "rev-vdW-DF2": -1.62, "r²SCAN+rVV10": -1.76, "optB88-vdW": -2.03, "BEEF-vdW": -1.45}], "agreement": {"margin": 0.1, "all methods": {"on_each_member's_sign": {"agree": 4, "disagree": 0}, "on_each_pair's_order": {"agree": 3, "disagree": 0, "too_close_to_tell": 3}}, "r²SCAN+rVV10 against rev-vdW-DF2": {"on_each_member's_sign": {"agree": 4, "disagree": 0}, "on_each_pair's_order": {"agree": 3, "disagree": 0, "too_close_to_tell": 3}, "mean_difference": -0.195, "mean_absolute_difference_as_percent_of_the_mean_size": 11.3, "mean_absolute_difference_in_changes_between_members_as_percent_of_their_mean_size": 25.9}, "optB88-vdW against rev-vdW-DF2": {"on_each_member's_sign": {"agree": 4, "disagree": 0}, "on_each_pair's_order": {"agree": 3, "disagree": 0, "too_close_to_tell": 3}, "mean_difference": -0.535, "mean_absolute_difference_as_percent_of_the_mean_size": 31.0, "mean_absolute_difference_in_changes_between_members_as_percent_of_their_mean_size": 57.1}, "BEEF-vdW against rev-vdW-DF2": {"on_each_member's_sign": {"agree": 4, "disagree": 0}, "on_each_pair's_order": {"agree": 3, "disagree": 0, "too_close_to_tell": 3}, "mean_difference": 0.06, "mean_absolute_difference_as_percent_of_the_mean_size": 4.9, "mean_absolute_difference_in_changes_between_members_as_percent_of_their_mean_size": 46.3}}}, {"quantity": "the change of work function, in eV", "methods_and_checks": ["Plane-wave PAW DFT in VASP 6.6.1, at 0 K with no vibrations. rev-vdW-DF2 relaxed the structures, and r²SCAN+rVV10, optB88-vdW and BEEF-vdW are single points on those. This slab is thin: with four more planes, two layers' changes of work function moved by 0.10 and 0.06 eV (5 and 19%), and the energy moved by at most 0.05 eV (4%). These calculations missed our marks against measured monolayers, as their changes of work function are off by 69 to 87%, mostly too negative, and their energies are unchecked. A second, harder search of 55 random layers found a packing over 0.1 eV lower for 3 of them, by up to 0.3 eV (16%). It moved their changes of work function, which depend strongly on the packing, by about 0.14 eV (12%) on average, and by up to 1.6 eV."], "members": [{"member": "R–COOH → RCOO* + ½ H₂", "rev-vdW-DF2": 1.13, "r²SCAN+rVV10": 1.15, "optB88-vdW": 1.17, "BEEF-vdW": 1.27}, {"member": "R–NH₂ → RNH₂*", "rev-vdW-DF2": -0.47, "r²SCAN+rVV10": -0.48, "optB88-vdW": -0.46, "BEEF-vdW": -0.42}, {"member": "R–PO(OH)₂ → RPO₃H* + ½ H₂", "rev-vdW-DF2": 1.2, "r²SCAN+rVV10": 1.25, "optB88-vdW": 1.23, "BEEF-vdW": 1.32}, {"member": "R–SH → RS* + ½ H₂", "rev-vdW-DF2": -0.15, "r²SCAN+rVV10": -0.21, "optB88-vdW": -0.12, "BEEF-vdW": -0.04}], "agreement": {"margin": 0.3, "all methods": {"on_each_member's_sign": {"agree": 3, "disagree": 0, "too_close_to_tell": 1}, "on_each_pair's_order": {"agree": 4, "disagree": 0, "too_close_to_tell": 2}}, "r²SCAN+rVV10 against rev-vdW-DF2": {"on_each_member's_sign": {"agree": 3, "disagree": 0, "too_close_to_tell": 1}, "on_each_pair's_order": {"agree": 4, "disagree": 0, "too_close_to_tell": 2}, "mean_difference": 0.0, "mean_absolute_difference_as_percent_of_the_mean_size": 4.7, "mean_absolute_difference_in_changes_between_members_as_percent_of_their_mean_size": 5.7}, "optB88-vdW against rev-vdW-DF2": {"on_each_member's_sign": {"agree": 3, "disagree": 0, "too_close_to_tell": 1}, "on_each_pair's_order": {"agree": 5, "disagree": 0, "too_close_to_tell": 1}, "mean_difference": 0.0275, "mean_absolute_difference_as_percent_of_the_mean_size": 3.7, "mean_absolute_difference_in_changes_between_members_as_percent_of_their_mean_size": 1.4}, "BEEF-vdW against rev-vdW-DF2": {"on_each_member's_sign": {"agree": 3, "disagree": 0, "too_close_to_tell": 1}, "on_each_pair's_order": {"agree": 5, "disagree": 0, "too_close_to_tell": 1}, "mean_difference": 0.105, "mean_absolute_difference_as_percent_of_the_mean_size": 14.2, "mean_absolute_difference_in_changes_between_members_as_percent_of_their_mean_size": 4.5}}}]}